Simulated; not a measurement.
{"formula": "YNbB3", "space_group": "P2_1/m", "property": "plasma frequency and Fermi velocity", "method": {"name": "r²SCAN", "program": "The DFT code and BoltzTraP2 26.3.1", "known_error": "In our tests on 28 metals, its plasma frequencies missed the measured ones by 13% in the median and were mostly too high, most of all in the magnets Fe and FeSn, at 1.7 and 2.6 times the measured."}, "notes": ["BoltzTraP2 interpolated the bands from 3432 irreducible k-points. The sums over the Fermi surface are at 300 K, without spin–orbit coupling. The plasma frequency is Drude's, unscreened. All electrons are taken to have one mean free path λ, which isn't calculated. Correlations that make electrons heavier are left out."], "structure": {"cell": {"a": 5.545, "b": 3.163, "c": 7.077, "beta": 100.41}, "sites": [["Y", "2e", 0.185, 0.25, 0.2156], ["Nb", "2e", 0.3052, 0.25, 0.722], ["B", "2e", 0.5686, 0.25, 0.0261], ["B", "2e", 0.5852, 0.25, 0.5066], ["B", "2e", 0.9186, 0.25, 0.5055]], "relaxed_in": "r²SCAN", "starting_structure": "a guess, made by putting other elements into another crystal's structure, and relaxing or resizing it with learned potentials"}, "values": {"plasma_frequency_eV": 3.19, "rms_fermi_velocity_1e5_m_per_s": 4.52, "resistivity_times_mean_free_path_1e-16_ohm_m2": 23.3, "lowest_plasma_frequency_eV": 2.11, "highest_plasma_frequency_eV": 3.98, "resistivity_times_mean_free_path_along_best_axis_1e-16_ohm_m2": 14.8, "resistivity_times_mean_free_path_along_worst_axis_1e-16_ohm_m2": 50.1}, "ground_state": {"method": "r²SCAN", "program": "dft", "energy_above_hull_meV_per_atom": 7, "magnetic_order": "none"}, "notes_on_the_results": {"notes": ["The plasma frequency is 3.98 eV along b, 3.21 at 2° from a and 2.11 at 2° from the normal to the ab plane, with a root mean square of 3.19. On their own k-mesh, these sums have 0.23 states per eV and atom at the Fermi level.", "The resistivity times λ is 14.8 × 10⁻¹⁶ Ω m² along b, 24.1 along a and 50.1 normal to the ab plane, with a harmonic mean of 23.3."]}, "run_times": {"this_property": ["r²SCAN single point with band energies, 8 runs (10 atoms, 360 k-points): from 8 s (bands at 171 k-points) to 22 s (bands at 1,716 k-points) on 16 vCPUs (AMD EPYC), summing to 1.8 min.", "BoltzTraP2, band interpolation and Boltzmann transport, 3 runs (10 atoms, 4 bands): from 3 s (171 irreducible k-points) to 8 s (1,200 irreducible k-points) on 4 vCPUs (AMD EPYC), summing to 14 s.", "BoltzTraP2, band interpolation and Boltzmann transport (10 atoms, 4 bands, 3,432 irreducible k-points): 28 s on 32 vCPUs (Intel Xeon).", "Together these used 44 vCPU-minutes."]}}